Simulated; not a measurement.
{"formula": "GaNb3(PO4)6", "space_group": "R3", "property": "band gap", "method": {"name": "HSE06, without phonons or spin–orbit coupling, but for the values that name the coupling", "program": "dft"}, "notes": ["HSE06's band edges were sought on its k-mesh, at points where the ground state's bands lie at or near their edges, and where its own levels pointed to a narrower gap. So a place that symmetry doesn't fix is usually taken from those bands, and is only rough.", "Coordinates of k are in the reciprocal axes of the conventional cell."], "structure": {"cell": {"a": 8.607, "c": 22.185}, "sites": [["Ga", "3a", 0, 0, 0.0011], ["Nb", "3a", 0, 0, 0.2181], ["Nb", "3a", 0, 0, 0.4997], ["Nb", "3a", 0, 0, 0.7156], ["P", "9b", 0.0045, 0.726, 0.1054], ["P", "9b", 0.0101, 0.2917, 0.6089], ["O", "9b", 0.0127, 0.1936, 0.2665], ["O", "9b", 0.0191, 0.1938, 0.552], ["O", "9b", 0.0463, 0.8364, 0.7629], ["O", "9b", 0.0541, 0.8468, 0.052], ["O", "9b", 0.1551, 0.682, 0.117], ["O", "9b", 0.1614, 0.6882, 0.8304], ["O", "9b", 0.1718, 0.465, 0.3292], ["O", "9b", 0.182, 0.4631, 0.6169]], "relaxed_in": "r²SCAN", "starting_structure": "a guess, made by putting other elements into another crystal's structure, and relaxing or resizing it with learned potentials"}, "values": {"band_gap_eV": 4.59, "gap_type": "indirect", "valence_top_at": "near k = (0, 0.13, 0.27)", "conduction_bottom_at": "zone-boundary point k = (0, 0, 1.5)", "least_direct_gap_eV": 4.63, "least_direct_gap_at": "near k = (0.08, 0.2, 0.41)", "band_gap_with_spin_orbit_eV": 4.58}, "ground_state": {"method": "r²SCAN", "program": "dft", "energy_above_hull_meV_per_atom": 0, "band_gap_eV": 3.49, "magnetic_order": "none"}, "notes_on_the_results": {"notes": ["The gap with spin–orbit coupling is HSE06's, less the 0.01 eV that the coupling takes from the gap in r²SCAN on this structure."], "on_the_method": {"known_error": "In our tests on 35 oxides of early transition metals to which it gave over 4 eV, HSE06's gap was always wider than the measured one, mostly an edge of absorption, by 1.0 eV on average."}}, "run_times": {"this_property": ["HSE06 single point with band energies (34 atoms, 16 k-points, bands at 5 k-points): 89 s on 16 vCPUs (AMD EPYC).", "r²SCAN+SOC single point with band energies (34 atoms, 25 k-points, with a search for the band edges over many further k-points): 74 s on 16 vCPUs (AMD EPYC).", "Together these used 43 vCPU-minutes.", "Of these, the runs added for a study of the band edges with spin–orbit coupling (methods run: r²SCAN+SOC) used 20 vCPU-minutes.", "A calculation may also rest on runs that weren't added for it."]}}